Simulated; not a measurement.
{"property": "ideal biaxial strength", "host": "CdTe", "host_structure": "zinc-blende", "load": "biaxial tension in (1 0 0)", "series": ["Ideal strengths of zinc-blende CdTe", "The ideal strength of zinc-blende crystals in biaxial tension in (1 0 0)"], "definition": "The crystal is stretched equally along x and y, in (1 0 0), as in a strained film. It is free along the normal, and its atoms relax. The stress is the mean of xx and yy. The x axis is along [0 1 0]. The ideal strength is the first peak of the true stress against the engineering strain, along a path that keeps the cell's periodicity and the symmetry that the load leaves. It is an upper bound for a crystal with no defects, and real ones usually fail far below it.", "method": "r²SCAN, PBEsol and RPBE each relaxed the crystal and followed its own path, in VASP 6.6.1 (a patched build), in a cell of 2 atoms with 3,456 k-points and Gaussian smearing of 0.1 eV. All values are from plane waves to 600 eV and the PAW datasets Cd_GW and Te (but Te_GW in HSE06). Stresses were corrected for the basis's Pulay stress. An optimiser of ours relaxed whatever the load's symmetry leaves free, until what was left should change the stress by about 1% or 0.02 GPa, though a point, even the peak, can be some 6% high where the crystal is about to give way. The highest point was then nudged, within that symmetry, and relaxed again more tightly. A fall of under 2% or 0.03 GPa isn't counted as a peak. The peak is the highest calculated point, so its strain can be off by half a step, and its stress can be about 2% low. HSE06 is a single point at r²SCAN's peak, on 108 k-points. Its stress is the slope of its energy along that path, with r²SCAN's change to the finer mesh added, so it only estimates its own peak. The runs had no spin, and at the highest stress a start from parallel moments found no lower state. r²SCAN's path was tested near its highest stress, and further back if it was unstable there. The test took the phonons by finite displacements (Phonopy), at the 16 wavevectors of a supercell of 32 atoms with 32 k-points, and long waves in every direction from the elastic constants under that stress. It misses instabilities at other wavevectors, and any that has healed by that strain. Wavevectors are in the conventional cell's reciprocal vectors. Gaps are those on the k-mesh. There is no spin–orbit coupling, zero-point motion or temperature.", "known_errors": "Values of this sort haven't been checked against measurements. In a sample of cases, a finer k-mesh with less smearing moved most peaks by under 1%, but several metals' by up to 7%. Where a curve pauses, the mesh can also decide whether that pause counts as the first peak, and so change the value severalfold. Single points in a second code, our DFT code, on the same structures gave most peak stresses within 2%, and all over 1 GPa within 6%. Where PBEsol's peak was estimated in the same way as HSE06's, as a test, it missed that functional's own by 1% at the median, but by over 10% in a few cases.", "doubts": ["Some of these results are doubtful; see the notes after them."], "peak_stress_GPa": {"r2SCAN": 7.76, "PBEsol": 5.6, "RPBE": 6.62, "HSE06": 9.25}, "agreement": "The methods span 3.65 GPa, or 50% of their mean size.", "strain_at_the_peak_percent": {"r2SCAN": 26.0, "PBEsol": 20.0, "RPBE": 27.0}, "how_the_path_ends": {"r2SCAN": "The stress falls steeply or the crystal gives way between the peak and a strain of 26.5%.", "PBEsol and RPBE": "The stress passes through a smooth peak."}, "earlier_instability": "In r²SCAN the path becomes unstable at about 19.9% strain and 6.23 GPa, which is 80% of its highest stress, by a soft phonon at q = (0, 1, 0). Beyond that the crystal would leave this path. It may fail there, or turn into a less symmetric form that carries more, which wasn't followed.", "peak_stress_over_modulus_under_this_load_r2SCAN": 0.195, "unstrained_crystal": {"space_group": "F-43m (216)", "conventional_cell_to_which_the_indices_refer": {"r2SCAN": {"a_ang": 6.554}, "PBEsol": {"a_ang": 6.489}, "RPBE": {"a_ang": 6.717}}, "modulus_under_this_load_from_the_elastic_constants_r2SCAN_GPa": 40, "the_same_from_a_parabola_through_the_path's_first_three_points_r2SCAN_GPa": 39, "structure_r2SCAN": {"cell_ang": [[3.277, 3.277, 0.0], [0.0, 3.277, 3.277], [3.277, 0.0, 3.277]], "atoms_ang": ["Cd 0.000 0.000 0.000", "Te 1.638 1.638 1.638"]}}, "path_r2SCAN": {"columns": ["strain_percent", "stress_GPa", "energy_meV_per_atom", "volume_change_percent", "strain_along_z_percent", "the_Cd–Te_bond_that_stretches_most_ang", "gap_eV"], "rows": ["0.0 | 0.0 | 0.0 | 0.0 | 0.0 | 2.838 | 1.16", "0.8 | 0.31 | 0.5 | 0.5 | -1.1 | 2.843 | 1.1", "2.0 | 0.76 | 3.3 | 1.2 | -2.7 | 2.851 | 1.02", "4.0 | 1.41 | 12.7 | 2.1 | -5.6 | 2.863 | 0.9", "6.0 | 1.99 | 27.3 | 2.7 | -8.6 | 2.876 | 0.78", "8.0 | 2.51 | 46.3 | 2.9 | -11.8 | 2.89 | 0.68", "10.0 | 2.98 | 69.1 | 2.7 | -15.1 | 2.903 | 0.57", "12.0 | 3.45 | 95.2 | 2.1 | -18.6 | 2.918 | 0.45", "14.0 | 4.01 | 124.8 | 1.6 | -21.8 | 2.936 | 0.31", "16.0 | 4.68 | 158.3 | 1.2 | -24.8 | 2.957 | 0.13", "18.0 | 5.45 | 196.7 | 1.2 | -27.3 | 2.982 | 0.0", "20.0 | 6.28 | 240.5 | 1.6 | -29.4 | 3.011 | 0.0", "22.0 | 7.01 | 289.5 | 1.6 | -31.7 | 3.04 | 0.0", "24.0 | 7.6 | 342.6 | 1.2 | -34.2 | 3.069 | 0.0", "25.0 | 7.73 | 369.9 | -0.2 | -36.1 | 3.08 | 0.0", "26.0 | 7.76 | 397.0 | -1.8 | -38.1 | 3.09 | 0.0"]}, "tests_of_stability_r2SCAN": {"columns": ["strain_percent", "lowest_phonon", "stiffness_of_the_softest_long_wave_GPa"], "rows": ["16.0 | 0.74 THz at q = (0, 1, 0) | 5.4", "20.0 | 0.14i THz at q = (0, 1, 0) | 4.2", "22.0 | 1.09i THz at q = (0, 1, 0) | 2.9", "24.0 | 1.32i THz at q = (0, 1, 0) | 1.5"]}, "path_PBEsol_strain_percent_and_stress_GPa": "0.0 0.0; 0.8 0.32; 2.0 0.77; 4.0 1.45; 6.0 2.05; 8.0 2.58; 10.0 3.05; 12.0 3.48; 14.0 3.96; 16.0 4.58; 18.0 5.18; 20.0 5.6; 21.0 5.54; 22.0 -1.91", "path_RPBE_strain_percent_and_stress_GPa": "0.0 0.0; 0.8 0.28; 2.0 0.69; 4.0 1.3; 6.0 1.86; 8.0 2.38; 10.0 2.85; 12.0 3.31; 14.0 3.76; 16.0 4.24; 18.0 4.74; 20.0 5.24; 22.0 5.72; 24.0 6.16; 26.0 6.51; 27.0 6.62; 27.5 6.59", "at_the_highest_stress_r2SCAN": {"space_group": "I-4m2 (119)", "stresses_xx_yy_zz_yz_xz_xy_GPa_tension_positive": [7.76, 7.76, 0.01, 0.0, 0.0, 0.0], "bonds_in_the_cell_with_their_lengths_unstrained_and_here_ang": ["4 Cd–Te: 2.84 to 3.09"], "structure": {"cell_ang": [[4.129, 4.129, 0.0], [0.0, 4.129, 2.027], [4.129, 0.0, 2.027]], "atoms_ang": ["Cd 0.000 0.000 0.000", "Te 2.064 2.064 1.013"]}}, "gaps_there_on_HSE06's_mesh_eV": {"HSE06": 0.0, "r2SCAN": 0.0}, "notes_on_the_results": {"doubts": ["HSE06's estimate is rough, since on its coarser k-mesh the same estimate of r²SCAN's own stress is 18% off."]}, "run_times": ["r²SCAN relaxation of the crystal, in VASP (2 atoms): 207 s on 16 vCPUs (AMD EPYC).", "r²SCAN relaxations along the path, in VASP, 2 runs (2 atoms): 437 to 1,271 s each on 16 vCPUs (AMD EPYC).", "r²SCAN single point at the peak, and a trial of moments, in VASP (2 atoms): 232 s on 16 vCPUs (AMD EPYC).", "HSE06 single point at the peak, in VASP (2 atoms): 284 s on 32 vCPUs (AMD EPYC).", "r²SCAN single point at the peak, in VASP (2 atoms): 20 s on 16 vCPUs (Intel Xeon).", "r²SCAN phonons and stiffness of the unstrained crystal, in VASP (32 atoms): 2,375 s on 32 vCPUs (AMD EPYC).", "r²SCAN phonons and stiffness of the strained crystal, in VASP, 4 runs (32 atoms): 3,097 to 7,489 s each on 32 vCPUs (AMD EPYC, Intel Xeon).", "PBEsol relaxation of the crystal, in VASP (2 atoms): 34 s on 16 vCPUs (AMD EPYC).", "PBEsol relaxations along the path, in VASP (2 atoms): 587 s on 16 vCPUs (AMD EPYC).", "RPBE relaxation of the crystal, in VASP (2 atoms): 53 s on 16 vCPUs (AMD EPYC).", "RPBE relaxations along the path, in VASP (2 atoms): 650 s on 16 vCPUs (AMD EPYC)."]}